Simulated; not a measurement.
{"formula": "LaPd7O12", "space_group": "Im-3", "property": "band gap", "method": {"name": "HSE06, without phonons or spin–orbit coupling", "program": "dft", "known_error": "In our tests HSE06 and r²SCAN disagreed on which magnets are half-metals, as on Co₂MnSi and Co₂FeSi, and we have no test of one spin's gap against measurement."}, "notes": ["HSE06 exaggerates a metal's splitting of the spins, and can make a half-metal of one that really has no such gap, or no moments.", "The calculation keeps the crystal's symmetry, so it could miss a gap that needs orbitals or charges to order, or atoms to pair.", "Spin–orbit coupling, which is left out, can open a gap in a partly filled 4d or 5d shell.", "The remaining notes are on the crystal's structure and ground state.", "Without a U, r²SCAN can turn an insulating oxide or halide with moments into a metal.", "r²SCAN can give a metal moments that are too large, or that the real one lacks, and can choose the wrong order."], "caution": "The crystal's structure or ground state is in some doubt; see the notes after the results.", "structure": {"cell": {"a": 7.651}, "sites": [["La", "2a", 0, 0, 0], ["Pd", "6b", 0, 0.5, 0.5], ["Pd", "8c", 0.25, 0.25, 0.25], ["O", "24g", 0, 0.1675, 0.2996]], "relaxed_in": "r²SCAN", "starting_structure": "a guess, made by putting other elements into another crystal's structure, and relaxing or resizing it with learned potentials"}, "values": {"band_gap_eV": 0.0, "gap_of_one_spin_eV": 0.84, "sizes_of_the_largest_moments_within_atomic_spheres_μB": {"Pd": 0.21}}, "ground_state": {"method": "r²SCAN", "program": "dft", "energy_above_hull_meV_per_atom": 6, "band_gap_eV": 0.0, "magnetic_order": "ferromagnetic", "kind_of_order_is_decided_in_this_method": false}, "notes_on_the_results": {"notes": ["It is a half-metal in HSE06: the minority spin has a gap of 0.84 eV, with the Fermi level about 0.6 eV above the gap's lower edge.", "In r²SCAN it isn't a half-metal.", "The remaining notes are on the crystal's structure and ground state.", "The magnetic order is undecided, since the lowest states are too close to rank with confidence.", "The Pd ions lie on a symmetry axis and, by a rough count from the net moment, may have their d level partly filled. Uniform strains that split it led to no clearly lower state, but no run started from a Jahn–Teller distortion that alternates from ion to ion. So r²SCAN could have missed a gap that needs such a distortion, or an order of the orbitals or charges."]}, "run_times": {"this_property": ["HSE06 single point with band energies (20 atoms, 4×4×4 k-mesh, bands at 4 k-points, spin-polarised): 91 s on 16 vCPUs (Intel Xeon).", "PBEsol+U single point (20 atoms, 3×3×3 k-mesh, spin-polarised): 11 s on 4 vCPUs (Intel Xeon).", "HSE06 single point (20 atoms, 4×4×4 k-mesh, spin-polarised): 60 s on 16 vCPUs (Intel Xeon).", "Together these used 41 vCPU-minutes."]}}